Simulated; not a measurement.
{"property": "segregation of a dopant, solute or vacancy to a planar fault", "host": "TaSi2", "host_structure": "C40", "fault": "stacking fault on (0 0 0 1), with a shift of 1/6[2 -1 -1 0]", "guest": "C on a site of Si", "series": ["Guests on sites of Si at the stacking fault on (0 0 0 1), with a shift of 1/6[2 -1 -1 0] in C40 TaSi2"], "definition": "A segregation energy is that of the cell with the guest at a site, less that with it at the reference, 12.1 Å from the fault's middle. A negative one means that the fault binds the guest.", "method": "r²SCAN, with plane waves and PAW, in a fixed periodic cell of 144 sites, in which the faults lie 26 Å apart and the guest 9.6 Å from its images. The learned potential PET-MAD, which knows no charge, relaxed 15 starts, with the guest or its neighbours pushed off each site. r²SCAN relaxed every atom, from each ideal site and from a form off it, keeping each start's symmetry. The plane waves faded out smoothly about a cutoff of 390 eV, with Gaussian smearing of 0.2 eV, and energies are taken to zero width. It was relaxed on 3×3×1 k-points, and its energy is on 8×8×2. The DFT code's search for lower electronic states ran on each final structure, on the coarser mesh, and included magnetic ones. PBEsol and RPBE repeated the main sites as single points on r²SCAN's structures, at 390 and 390 eV. The structures were scaled by 0.998 for PBEsol and 1.011 for RPBE, which brings the pure host to that functional's own volume. There is no spin–orbit coupling, and no vibration or temperature. Neighbours are listed out to 3.11 Å, or to 1.22 times the nearest one's distance if that is more.", "known_errors": "These segregation energies haven't been checked against measurements. Wider or longer cells, or denser k-meshes, moved the energies of ten substitutional solutes in nonmagnetic elemental metals by 0.005 eV (5%) on average, and at most by 0.02. Larger cells weren't tried in compounds. A search with three times the starts and no symmetry changed one of 13 cases drawn at random, none of them an interstitial, by over 0.01 eV. That was Ni in TiN, by 0.06, which can leave its site in several directions. A metal's expansion is an estimate, corrected by the finer mesh's stress and a guessed stiffness, and can differ by 0.05 Å from its relaxed structure's.", "segregation_energy_on_the_site_nearest_the_fault's_middle_eV": {"r2SCAN": -0.247, "PBEsol": -0.132, "RPBE": -0.201}, "agreement": "The methods agree on the sign. They span 0.115, or 59% of their mean size.", "lowest_site_near_the_fault": {"height_ang": 1.13, "segregation_energy_eV": {"r2SCAN": -0.738, "PBEsol": -0.586, "RPBE": -0.72}}, "sites": [{"height_ang": -1.11, "segregation_energy_eV": {"r2SCAN": -0.247, "PBEsol": -0.132, "RPBE": -0.201}, "r2SCAN": {"without_the_guest": {"neighbours_ang": "2 Si at 2.553, 1 Si at 2.600, 1 Ta at 2.623, 1 Ta at 2.635, 1 Ta at 2.698, 1 Ta at 2.718, 1 Si at 2.848, 1 Ta at 2.861, 1 Si at 2.885", "bader_charge_e": -0.46}, "neighbours_ang": "1 Si at 2.071, 1 Si at 2.107, 1 Ta at 2.353, 1 Ta at 2.438, 1 Ta at 2.537, 1 Si at 2.819, 1 Si at 2.912, 1 Ta at 3.043, 1 Si at 3.067", "move_off_the_site_ang": 0.55, "bader_charge_e": -1.61, "segregation_on_the_coarser_mesh_eV": -0.275}}, {"height_ang": 1.13, "segregation_energy_eV": {"r2SCAN": -0.738, "PBEsol": -0.586, "RPBE": -0.72}, "r2SCAN": {"without_the_guest": {"neighbours_ang": "2 Si at 2.601, 1 Ta at 2.662, 1 Ta at 2.677, 1 Si at 2.707, 2 Ta at 2.745, 2 Si at 2.784, 1 Ta at 2.783", "bader_charge_e": -0.48}, "neighbours_ang": "1 Si at 1.938, 1 Ta at 2.189, 1 Ta at 2.204, 1 Ta at 2.275, 1 Ta at 2.329", "move_off_the_site_ang": 1.08, "bader_charge_e": -1.92, "segregation_on_the_coarser_mesh_eV": -0.768}}, {"height_ang": -3.31, "segregation_energy_eV": {"r2SCAN": -0.168}, "r2SCAN": {"without_the_guest": {"neighbours_ang": "1 Si at 2.538, 1 Si at 2.553, 1 Si at 2.574, 1 Ta at 2.582, 1 Ta at 2.606, 2 Ta at 2.713, 1 Ta at 2.849, 1 Si at 2.850, 1 Si at 2.858", "bader_charge_e": -0.48}, "neighbours_ang": "1 Si at 2.093, 1 Si at 2.214, 1 Ta at 2.434, 1 Ta at 2.447, 1 Ta at 2.580, 1 Si at 2.689, 1 Ta at 2.760, 1 Si at 2.976, 1 Si at 3.012, 1 Si at 3.090", "move_off_the_site_ang": 0.41, "bader_charge_e": -1.52, "segregation_on_the_coarser_mesh_eV": -0.194}}, {"height_ang": -12.06, "segregation_energy_eV": {"r2SCAN": 0.004}, "r2SCAN": {"without_the_guest": {"neighbours_ang": "2 Si at 2.549, 2 Ta at 2.604, 1 Si at 2.622, 2 Ta at 2.724, 1 Ta at 2.825, 2 Si at 2.828", "bader_charge_e": -0.47}, "neighbours_ang": "1 Ta at 2.389, 1 Ta at 2.411, 1 Si at 2.515, 1 Si at 2.588, 1 Ta at 2.593, 1 Ta at 2.743, 1 Si at 2.748, 1 Si at 2.776, 1 Ta at 2.776, 1 Si at 2.807", "move_off_the_site_ang": 0.15, "bader_charge_e": -1.21, "segregation_on_the_coarser_mesh_eV": 0.008}}, {"height_ang": 12.11, "role": "the reference", "stands_at_eV": 0.0, "r2SCAN": {"without_the_guest": {"neighbours_ang": "2 Si at 2.550, 2 Ta at 2.604, 1 Si at 2.623, 2 Ta at 2.724, 1 Ta at 2.825, 2 Si at 2.827", "bader_charge_e": -0.47}, "neighbours_ang": "1 Ta at 2.386, 1 Ta at 2.410, 1 Si at 2.497, 1 Ta at 2.593, 1 Si at 2.606, 1 Ta at 2.732, 1 Si at 2.750, 1 Si at 2.764, 1 Ta at 2.792, 1 Si at 2.816", "move_off_the_site_ang": 0.15, "bader_charge_e": -1.21}}], "change_in_the_fault's_energy_for_each_percent_of_those_sites_mJ_per_m2": {"about": "It's an estimate for dilute guests spread at random, with no segregation. One part sums the energies on the 3 atomic planes of Si nearest the fault, and is uncertain by about 0.2, from the reference alone. The other is from the fault's own stress, as each per cent changes the lattice by −0.098%, taken as alike along all axes.", "r2SCAN": -23.8, "its_parts": {"from_the_sites": -18.7, "from_the_lattice": -5.1}}, "relaxation_volume_at_the_reference_from_the_cell's_pressure_r2SCAN_ang3": -6.4, "clean_fault_r2SCAN": {"energy_mJ_per_m2": 368, "expansion_along_the_normal_ang": 0.12, "volume_for_each_site_ang3": 14.46}, "perfect_crystal_r2SCAN": {"space_group": "P6_222 (180)", "unstrained_cell_to_which_the_indices_refer": {"a_ang": 4.776, "b_ang": 4.776, "c_ang": 6.558, "alpha": 90.0, "beta": 90.0, "gamma": 120.0}, "bulk_modulus_at_fixed_shape_and_sites_GPa": 196}, "structures_r2SCAN": {"about": "The atoms are those nearest the guest, in Å from it, with z along the fault's normal.", "cell_ang": [[9.552, 0.0, 0.0], [-4.776, 8.273, 0.0], [-1.194, 2.068, 26.35]], "at_a_height_of_-1.11_ang": ["C 0.000 0.000 0.000", "Si 0.056 -2.033 0.389", "Si -1.106 -0.089 -1.791", "Ta 1.208 1.099 -1.693", "Ta -2.269 -0.823 0.342", "Ta 2.382 -0.814 0.316", "Si 1.258 -1.720 -1.846", "Si 1.236 -0.140 2.633", "Ta -1.137 1.163 2.572", "Si -2.289 2.004 0.390", "Si 2.429 2.010 0.406", "Si -1.118 2.465 -1.794", "Si -1.149 -1.595 2.612", "Ta 0.048 3.328 0.341", "Ta -1.127 -2.959 -1.798", "Si 1.204 2.517 2.586", "Si 3.644 -0.100 -1.805", "Ta 0.060 -0.887 -3.990", "Ta 1.235 -2.927 2.581", "Ta -3.515 1.185 -1.794", "Si -3.507 -1.657 -1.798", "Si 0.022 1.840 -3.972", "Si -3.534 -0.160 2.612", "Si -2.330 -3.727 0.385", "Si 2.415 -3.731 0.385", "Ta 3.630 1.191 2.593", "Si -2.269 0.522 -4.000", "Si 2.486 0.530 -3.972"], "at_the_reference": ["C 0.000 0.000 0.000", "Ta -0.069 -1.298 2.000", "Ta 1.056 0.656 -2.065", "Si -0.130 1.338 2.104", "Ta 2.230 -1.322 -0.032", "Si -1.268 -0.615 -2.192", "Ta -0.065 2.731 -0.039", "Si -2.397 1.347 -0.036", "Si 2.395 1.381 -0.001", "Ta -2.435 -1.365 -0.032", "Si -0.031 -2.815 -0.067", "Si -2.405 0.058 2.137", "Si 2.395 0.065 2.154", "Si -1.286 1.999 -2.207", "Si 1.107 -2.153 -2.221", "Si 2.250 -2.768 2.133", "Si 3.487 -0.620 -2.204", "Ta 2.310 2.779 2.156", "Ta -2.460 2.783 2.136", "Ta -1.285 -3.444 -2.224", "Si 1.106 3.517 -2.213", "Si -2.523 -2.773 2.142", "Ta -3.675 0.684 -2.204", "Ta 1.117 0.711 4.318", "Si -1.255 -0.625 4.306", "Si -0.117 1.340 -4.379", "Si 3.484 2.001 -2.214", "Ta -0.091 -1.381 -4.393", "Si 4.632 0.032 -0.025", "Si 2.255 -4.082 -0.044"]}, "run_times": ["r²SCAN relaxation of the perfect crystal, in the DFT code (9 atoms): 55 s on 8 vCPUs (AMD EPYC).", "a search of a boundary's structures on the learned potential PET-MAD (36 atoms): 29 s on 16 vCPUs (AMD EPYC).", "r²SCAN relaxation of a fault, with single points of it and of the perfect crystal, in the DFT code (36 atoms): 494 s on 16 vCPUs (AMD EPYC).", "a search of a guest's sites and forms on the learned potential PET-MAD (144 atoms): 87 s on 16 vCPUs (AMD EPYC).", "r²SCAN runs of the wide cell without a guest, in the DFT code, 2 runs (144 atoms): 471 to 1,024 s each on 16 vCPUs (Intel Xeon, Intel Xeon 6975P-C).", "r²SCAN relaxation and single point of a guest at one site, in the DFT code, 10 runs (144 atoms): 1,329 to 3,245 s each on 16 vCPUs (AMD EPYC 9755, Intel Xeon, Intel Xeon 6975P-C, Intel Xeon Platinum 8375C, Intel Xeon Platinum 8488C).", "PBEsol search for the perfect crystal's volume, in the DFT code (9 atoms): 19 s on 8 vCPUs (AMD EPYC).", "PBEsol single points on r²SCAN's structures, in the DFT code, 3 runs (144 atoms): 971 to 1,274 s each on 16 vCPUs (AMD EPYC 9755, Intel Xeon 6975P-C).", "RPBE search for the perfect crystal's volume, in the DFT code (9 atoms): 19 s on 8 vCPUs (AMD EPYC).", "RPBE single points on r²SCAN's structures, in the DFT code, 3 runs (144 atoms): 1,026 to 1,258 s each on 16 vCPUs (AMD EPYC 9755)."]}